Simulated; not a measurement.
{"property": "wetting of a surface by a metal: the energies of its first pseudomorphic layers", "metal": "Zn", "substrate": "W(110)", "series": ["Whole layers on W(110), by the metal", "Whole layers of Zn, by the substrate"], "slab": "The slab was cut from the bulk crystal, and its lowest 2 atoms are held. Its cell has 8 atoms.", "method": "Plane-wave PAW DFT, with a dipole correction, a 17×15 k-mesh and 0.15 eV of Gaussian smearing, from which the energies are extrapolated to none. r²SCAN+rVV10 (cutoff 450 eV) chose the structures. PBEsol (420 eV), rev-vdW-DF2 (420 eV) and RPBE (420 eV) relaxed those again wherever they give a value, with no wider search. Each of these has its own lattice constant. In the DFT code each final energy had a search for lower electronic states with collinear spins, which doesn't try every magnetic order. There is no spin–orbit, zero-point or thermal term, and no vibrations were calculated. The free atom is in each method's lowest state, which needn't be the real atom's.", "search": "Each layer has one atom in the face's smallest cell. It was relaxed from each deep hollow of the best stack so far. The stacks of two and three were also built whole on the clean slab, with each layer in either of its two deepest places, and relaxed. Each method then relaxed the best again from a shifted start with no symmetry, while the other places may be saddles. The buried layer began as the first, with its atom and the substrate's top one swapped. The face's smallest cell allows nothing with a longer period, such as a slightly denser or looser layer, a dislocation, a ripple, or an alloy or antiferromagnetic order within a layer, any of which could lie lower. The clean face is unreconstructed too, which favours wetting where the real one reconstructs.", "definitions": "A layer's energy is the best stack's with it less the best without it, for each atom, over the unstrained bulk metal. If the first is negative, a whole layer is lower than large islands on this bare surface, so the metal wets it in equilibrium. If it's positive, this pseudomorphic layer alone doesn't wet.", "known_errors": "This method missed our own mark against measurements. In r²SCAN+rVV10 the first layer's sign gave the observed growth in 29 of 35 pairs, and wrongly said 'wets' in 1 and 'does not wet' in 5, while guessing that metals alone are wetted gets 29. Most of the latter misses are cobalt's. Real growth needn't be in equilibrium, and no nitride or carbide was among those pairs. On twelve of their own faces, metals' layers, which should be zero, were within 0.04 eV of it (about 1% of their cohesive energies). The smallest cell can hold a layer that isn't stable. ", "layers'_energies_over_the_bulk_metal_eV": {"layer 1": {"r²SCAN+rVV10": -0.82, "PBEsol": -0.76, "rev-vdW-DF2": -0.76, "RPBE": -0.74}, "layer 2": {"r²SCAN+rVV10": 0.0, "PBEsol": -0.01, "rev-vdW-DF2": -0.04, "RPBE": -0.03}, "layer 3": {"r²SCAN+rVV10": 0.07, "PBEsol": 0.06, "rev-vdW-DF2": 0.04, "RPBE": 0.04}}, "agreement_on_the_sign": {"layer 1": "all 4 methods agree", "layer 2": "too close to tell, as a value is within 0.04 eV of zero", "layer 3": "too close to tell, as a value is within 0.04 eV of zero"}, "first_layer's_change_of_the_surface_energy_J_per_m2": {"r²SCAN+rVV10": -1.85, "PBEsol": -1.72, "rev-vdW-DF2": -1.7, "RPBE": -1.63}, "first_layer's_binding_against_free_atoms_eV": {"r²SCAN+rVV10": 2.5, "PBEsol": 2.34, "rev-vdW-DF2": 1.86, "RPBE": 1.48}, "first_layer_buried_under_the_substrate's_top_layer_over_lying_on_it_eV": {"r²SCAN+rVV10": 1.7, "PBEsol": 1.6, "rev-vdW-DF2": 1.59, "RPBE": 1.6}, "free_atom's_unpaired_electrons": {"r²SCAN+rVV10": 0.0, "PBEsol": 0.0, "rev-vdW-DF2": 0.0, "RPBE": 0.0}, "bulk_metal_cohesive_energy_eV": {"r²SCAN+rVV10": 1.69, "PBEsol": 1.58, "rev-vdW-DF2": 1.1, "RPBE": 0.74}, "in_r²SCAN+rVV10": {"surface_cell_ang": [[2.738, 0.0], [1.825, 2.581]], "bulk_metal": "hcp, with a = 2.594 Å and c = 4.880 Å", "principal_strains_of_the_layers_percent": {"against its own hcp (0001)": [21.9, -0.5], "against bcc (110) at the same volume per atom": [3.6, 3.6]}, "clean_slab": {"work_function_eV": 4.96}, "with 1 layer": {"neighbours_beneath_from_the_first_layer_up": ["2 W at 2.67 Å, 1 W at 3.10 Å and 1 W at 3.11 Å, and straight above W at a depth of 4.36 Å"], "bader_charges_from_the_first_layer_up_e": [-0.06], "Hirshfeld_moments_from_the_first_layer_up_muB": [0.0], "work_function_eV": 4.52, "atoms_ang": ["W 0.000 0.000 2.000", "W 0.913 1.291 4.236", "W -0.001 0.000 6.476", "W 0.910 1.292 8.710", "W -0.004 0.001 10.952", "W 0.908 1.292 13.187", "W -0.005 0.002 15.427", "W 0.908 1.292 17.632", "Zn 1.813 2.588 19.786"]}, "with 2 layers": {"neighbours_beneath_from_the_first_layer_up": ["2 W at 2.69 Å and 1 W at 2.96 Å", "1 Zn at 2.66 Å, 1 Zn at 2.72 Å and 1 Zn at 2.73 Å"], "bader_charges_from_the_first_layer_up_e": [-0.05, 0.0], "Hirshfeld_moments_from_the_first_layer_up_muB": [0.0, 0.0], "work_function_eV": 4.53, "atoms_ang": ["W 0.000 0.000 2.000", "W 0.913 1.291 4.236", "W 0.000 0.000 6.475", "W 0.912 1.291 8.708", "W -0.001 0.001 10.950", "W 0.910 1.292 13.186", "W -0.002 0.001 15.423", "W 0.916 1.288 17.634", "Zn 1.660 2.699 19.795", "Zn 3.091 3.624 21.922"]}, "with 3 layers": {"neighbours_beneath_from_the_first_layer_up": ["2 W at 2.69 Å and 1 W at 2.93 Å", "1 Zn at 2.64 Å and 2 Zn at 2.67 Å", "1 Zn at 2.66 Å and 2 Zn at 2.74 Å, and straight above Zn at a depth of 4.21 Å"], "top_layer's_other_places_over_this_one_eV": {"1 Zn at 2.69 Å and 2 Zn at 2.77 Å": 0.02}, "bader_charges_from_the_first_layer_up_e": [-0.05, -0.02, 0.01], "Hirshfeld_moments_from_the_first_layer_up_muB": [0.0, 0.0, 0.0], "work_function_eV": 4.56, "atoms_ang": ["W 0.000 0.000 2.000", "W 0.913 1.291 4.236", "W 0.001 -0.001 6.476", "W 0.915 1.289 8.710", "W 0.003 -0.002 10.952", "W 0.915 1.289 13.189", "W 0.004 -0.003 15.424", "W 0.922 1.284 17.638", "Zn 1.621 2.726 19.804", "Zn 3.024 3.672 21.873", "Zn 3.400 5.341 24.015"]}, "with the buried layer": {"top_atoms_ang": ["W 0.914 1.292 13.181", "W 0.007 -0.002 15.392", "Zn 0.661 1.472 17.583", "W 1.968 2.483 19.738"]}}, "run_times": ["r²SCAN+rVV10 relaxation of a bulk metal in the DFT code, 2 runs (1 to 2 atoms): 9 to 10 s each on 8 vCPUs (AMD EPYC).", "r²SCAN+rVV10 relaxation of a clean slab (8 atoms): 81 s on 16 vCPUs (AMD EPYC).", "r²SCAN+rVV10 relaxation of whole layers, with the search for lower states, in the DFT code, 27 runs (9 to 11 atoms): 228 to 754 s each on 8 vCPUs (AMD EPYC, Intel Xeon).", "r²SCAN+rVV10 relaxation of whole layers from a shifted start, with no symmetry, in the DFT code, 5 runs (9 to 11 atoms): 68 to 98 s each on 8 vCPUs (AMD EPYC).", "PBEsol relaxation of a bulk metal in the DFT code, 2 runs (1 to 2 atoms): 8 s each on 8 vCPUs (AMD EPYC).", "PBEsol relaxation of a clean slab (8 atoms): 12 s on 16 vCPUs (AMD EPYC).", "PBEsol relaxation of whole layers, with the search for lower states, in the DFT code, 4 runs (9 to 11 atoms): 109 to 147 s each on 8 vCPUs (AMD EPYC).", "PBEsol relaxation of whole layers from a shifted start, with no symmetry, in the DFT code, 4 runs (9 to 11 atoms): 53 to 82 s each on 8 vCPUs (AMD EPYC).", "rev-vdW-DF2 relaxation of a bulk metal in the DFT code, 2 runs (1 to 2 atoms): 12 s each on 8 vCPUs (AMD EPYC).", "rev-vdW-DF2 relaxation of a clean slab (8 atoms): 13 s on 16 vCPUs (AMD EPYC).", "rev-vdW-DF2 relaxation of whole layers, with the search for lower states, in the DFT code, 4 runs (9 to 11 atoms): 128 to 197 s each on 8 vCPUs (AMD EPYC).", "rev-vdW-DF2 relaxation of whole layers from a shifted start, with no symmetry, in the DFT code, 4 runs (9 to 11 atoms): 44 to 76 s each on 8 vCPUs (AMD EPYC).", "RPBE relaxation of a bulk metal in the DFT code, 2 runs (1 to 2 atoms): 7 to 8 s each on 8 vCPUs (AMD EPYC).", "RPBE relaxation of a clean slab (8 atoms): 15 s on 16 vCPUs (AMD EPYC).", "RPBE relaxation of whole layers, with the search for lower states, in the DFT code, 4 runs (9 to 11 atoms): 133 to 169 s each on 8 vCPUs (AMD EPYC).", "RPBE relaxation of whole layers from a shifted start, with no symmetry, in the DFT code, 4 runs (9 to 11 atoms): 52 to 65 s each on 8 vCPUs (AMD EPYC).", "r²SCAN+rVV10 single point of a clean slab, with the search for lower states, in the DFT code (8 atoms): 69 s on 16 vCPUs (AMD EPYC).", "r²SCAN+rVV10 states of a free atom in the DFT code (1 atoms): 23 s on 8 vCPUs (AMD EPYC).", "PBEsol single point of a clean slab, with the search for lower states, in the DFT code (8 atoms): 36 s on 16 vCPUs (AMD EPYC).", "PBEsol states of a free atom in the DFT code (1 atoms): 11 s on 8 vCPUs (AMD EPYC).", "rev-vdW-DF2 single point of a clean slab, with the search for lower states, in the DFT code (8 atoms): 37 s on 16 vCPUs (AMD EPYC).", "rev-vdW-DF2 states of a free atom in the DFT code (1 atoms): 14 s on 8 vCPUs (AMD EPYC).", "RPBE single point of a clean slab, with the search for lower states, in the DFT code (8 atoms): 39 s on 16 vCPUs (AMD EPYC).", "RPBE states of a free atom in the DFT code (1 atoms): 7 s on 8 vCPUs (AMD EPYC)."]}